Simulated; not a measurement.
{"formula": "LaCrPoO6", "space_group": "P-31c", "property": "effective masses", "method": {"name": "r²SCAN without spin–orbit coupling or phonons, as the bare bands' conductivity masses, averaged over each edge's carriers at 300 K", "program": "The DFT code and BoltzTraP2 26.3.1"}, "notes": ["A carrier's mass is the harmonic mean over directions.", "The distance to the next band is the least at one k-point, among the states within 0.1 eV of the edge.", "The masses are averaged over magnetic domains.", "Spin–orbit coupling on its heavy atoms can change the masses markedly.", "The moments are held in their order, which a real crystal may have lost at 300 K. Another order, even of nearly the same energy, can halve or double a heavy mass.", "The remaining notes are on the crystal's structure and ground state.", "Nearly all the compounds of Po from which the hull is built are copies of like elements' compounds, so a missing competing phase is likelier than usual.", "r²SCAN can choose the wrong magnetic order, or give one to a crystal that really has none."], "caution": "Some of these results are doubtful; see the notes after them.", "values": {"electron_mass_mₑ": 4.0, "electron_masses_by_direction_mₑ": {"in the ab plane": 4.3, "along c": 3.5}, "electron_density_of_states_mass_mₑ": 5.5, "effective_density_of_conduction_states_at_300_K_per_cm3": 3.2e+20, "distance_to_the_next_conduction_band_of_its_spin_eV": 0.0, "hole_mass_mₑ": 4.8, "hole_masses_by_direction_mₑ": {"in the ab plane": 3.6, "along c": 15}, "hole_density_of_states_mass_mₑ": 6.0, "effective_density_of_valence_states_at_300_K_per_cm3": 3.7e+20, "distance_to_the_next_valence_band_of_its_spin_eV": 0.0}, "structure": {"cell": {"a": 5.303, "c": 10.411}, "sites": [["La", "2b", 0, 0, 0], ["Cr", "2c", "1/3", "2/3", 0.25], ["Po", "2d", "2/3", "1/3", 0.25], ["O", "12i", -0.0174, 0.3584, 0.6434]], "relaxed_in": "r²SCAN", "starting_structure": "a guess, made by putting other elements into another crystal's structure, with its cell estimated from like compounds, by learned potentials and a fit to DFT's volumes"}, "ground_state": {"method": "r²SCAN", "program": "dft", "energy_above_hull_meV_per_atom": 137, "magnetic_order": "antiferromagnetic"}, "notes_on_the_results": {"notes": ["The gap of these bands, 0.82 eV, is well under HSE06's, 2.06, but HSE06 can overstate the gaps of such compounds, so either may be the nearer.", "The magnetic cell is twice as large as the crystal's primitive cell. That folds the bands, so the next band can be the same one, brought from another wavevector.", "The remaining notes are on the crystal's structure and ground state.", "A non-collinear magnetic order, of which none was calculated, is likely to be lower.", "The ground state's band edges weren't searched for again with spin–orbit coupling, so its gap with that may be too wide.", "Without a U, the gap in r²SCAN of a compound with moments on an open d shell can be several times too narrow."], "on_the_method": {"known_error": "We have no test on magnets or on bands as narrow as its electrons' and holes', whose masses depend strongly on the functional, and whose real carriers often hop as small polarons."}}, "run_times": {"this_property": ["r²SCAN single point with band energies, 5 runs (36 atoms, 72 k-points, spin-polarised): from 36 s (bands at 36 k-points) to 8.8 min (bands at 320 k-points) on 16 vCPUs, summing to 32 min.", "BoltzTraP2, band interpolation and Boltzmann transport (36 atoms, 20 bands, 489 irreducible k-points): 5 s on 4 vCPUs (Intel Xeon).", "Together these used 8.6 vCPU-hours."]}}